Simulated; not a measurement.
{"subject": "A substitution in water: the Si–O bond of Si(CH₃)(OH)₂–OH, attacked in water by H₃O⁺ (hydrolysis), with 3 further water molecules", "context": "The cluster is a free molecule that stands for one site of a low-k organosilicate, with no lattice to hold it. The etchant is met in acid baths. Clusters and etchants are crossed systematically, so this needn't be a workable etch, and one step's rate isn't a film's etch rate.", "cluster_smiles": "C[Si:1](O)(O)[OH:2]", "etchant_smiles": "[OH3+:3]", "numbered_atoms": "1 is the centre, 2 leaves it, and 3 or an atom like it attacks. Protons on N, O, S and halogens are free to move, so the names are of the starting forms.", "total_charge": 1, "method": {"search": "A learned potential (OrbMol-v2), with a correction for the solvent that we fitted to DFT, searched at random for the complexes, intermediates and saddles, with protons passing directly or by way of the other molecules. It kept only paths on which the named etchant breaks the named bond, though a water may bind the centre too, and which leave the cluster's other bonds whole. So an attack by another of the molecules, on another bond or on a capping group may be faster. Most of that search ran on a quicker network that we taught to copy the potential, which then refined the lowest. All structures are closed shells, so no path by way of radicals, or of the solid's own electrons and holes, was searched.", "structures_and_vibrations": "B3LYP-D4 in PySCF, in a C-PCM continuum of water with SMD's radii (but at least 2 Å for metals), then converged the lowest candidates, followed each saddle downhill to both its ends by relaxations in short steps, and gave the vibrations, by differences of its forces. Its basis is def2-SVP on H to F, and def2-TZVP on heavier atoms without the main groups' f functions, with diffuse functions on N, chalcogens and halogens. Every structure, vibration and energy here is from DFT or beyond. ", "energies": "Final energies are single points by PySCF, in the def2-TZVPD basis with density fitting, in SMD's continuum of water at 25 °C, with SMD18's radii for Br and I and at least 2 Å for each metal. Elements past Kr have def2's scalar-relativistic core potentials, and there is no other relativity, no spin–orbit coupling and no counterpoise correction. The second continuum is C-PCM, with 1.2 times the van der Waals radii (1.32 Å for H, and at least 2.4 Å for metals) and no surface tensions. The values in a vacuum are on the same structures. There most ions with two or more negative charges don't bind their last electrons, which only the basis holds in. CCSD(T) is a composite estimate of its basis limit in a vacuum, with ωB97M-V's solvation energy added: Hartree–Fock in quadruple zeta, MP2's correlation extrapolated from triple and quadruple zeta (both by PySCF), and Psi4's DLPNO-CCSD(T) less its local MP2 in triple zeta, with its normal cut-offs, but for a tight one on pairs and looser ones on triples. The bases are jun-cc-pV(n+d)Z for H, B to F and Al to Cl, cc-pwCVnZ for the d block, and aug-cc-pwCVnZ less its highest diffuse shell for the heavier p block, with core potentials from Cu on. The d block's outer cores and the heavier p block's d shells are correlated, and other cores are frozen. On 14 small reactions of ours, the local approximation was 0.014 eV (0.6% of their mean size) from canonical CCSD(T) on average, and at most 0.04 eV (3%), and bound every complex a little too weakly.", "charges_and_bond_orders": "Charges, Wiberg's bond orders (both in intrinsic atomic orbitals) and frontier levels are ωB97M-V's in SMD. Atoms are numbered by their lines in that point's own structure, and angles are in degrees.", "free_energies": "A free energy adds to each method's energy the zero-point and thermal terms of a rigid rotor and harmonic oscillator, with Grimme's free-rotor entropy for soft modes, at 1 mol/L. Each state is the lowest arrangement that was found for it, with no symmetry number or entropy of conformers, so values are for one bond. Changes of conformer and of hydrogen bonds, the moves of protons away from an intermediate's centre or within the reactants' and products' complexes, and a metal's uptake of water are all taken to be fast.", "barriers_and_rates": "The barrier is the largest rise in free energy along the path, from the separate reactants, their complex, or any intermediate that is reached before that rise's top. B3LYP-D4, with estimated thermal terms, judges which minima off the path are so reached. But where such a minimum seemed deep enough to raise the barrier, and its way in lay within about 30 kJ/mol of that top, ωB97M-V at 25 °C settles it for all methods. Every method's barrier is along the path that is lowest by ωB97M-V, which needn't be its own lowest. Rates are Eyring's, with no tunnelling or recrossing. The continuum is that of pure water at 25 °C at every temperature, which is a rough stand-in for a hot or concentrated bath, and its own entropy is counted in the energy. Bringing molecules together costs a gas's entropy here, so a barrier from the separate reactants probably grows too fast with temperature, by roughly 15 kJ/mol in 100 K, and these rates give no reliable activation energy."}, "known_errors": "These calculations missed their check against measurements, in every method. On 31 measured rates of molecules in water, ωB97M-V's barriers are 13 kJ/mol (17%) off on average, which is over a hundredfold in rate. It orders 49 of 53 clearly different pairs of molecules' rates rightly, but its differences are about as far off as the measured ones are large. Against 19 etch rates of Si, Ge and their compounds, each taken as one site's barrier, it's 27 kJ/mol (30%) off, and orders only 16 of 21 clear pairs rightly, so it doesn't predict selectivities. Its 22 activation energies are 30 kJ/mol (51%) too low on average. No molecule tested an oxidation, fluoride's attack on Si, or any bond of Si or Ge but Si–O, and nothing tested HfO₂, ZrO₂, a low-k film or any III–V compound but AlN. For Si–O bonds, ωB97M-V's barriers are 13 kJ/mol (19%) too high on average for four methylsiloxanes with H₃O⁺ and OH⁻, but 30 (30%) too low against six etch rates of silica. H₃O⁺ has to stay beside the bond, and one of its own few waters attacks, so its barrier is probably higher than in a bath. Water's own path also runs in such a bath, so a barrier above water's doesn't mean that this etchant slows the step. In our own tests, three new searches in place of the one, with an earlier and less thorough way of following them up, moved 102 barriers by 4 kJ/mol (6%) on average, 13 of them by over 10, and by at most 26. Converging and vibrating the structures again in a triple-zeta basis on every atom moved 21 smaller cases' barriers by 1.2 kJ/mol (1.4%) on average, and by at most 4. The forces leave out the grid's response. Adding it, on a finer grid, moved 34 structures' free energies by 0.3 kJ/mol on average (0.4% of a typical barrier), and by at most 3.", "separate_reactants": {"about": "The zero of every level is the cluster alone at 1 mol/L, and the etchant together with its waters at 1 mol/L, each in the continuum.", "cluster": {"centre": "Si2", "centre's_charge": 1.86, "centre's_neighbours": [{"atoms": "Si2–O5", "group": "OH, which leaves", "length_ang": 1.651, "bond_order": 0.75, "charge": -0.92, "hydrogen_bonds_accepted": 0}, {"atoms": "Si2–C1", "group": "CH₃", "length_ang": 1.842, "bond_order": 0.79, "charge": -0.95, "angle_from_the_leaving_atom": 106}, {"atoms": "Si2–O3", "group": "OH", "length_ang": 1.65, "bond_order": 0.74, "charge": -0.92, "hydrogen_bonds_accepted": 0, "angle_from_the_leaving_atom": 111}, {"atoms": "Si2–O4", "group": "OH", "length_ang": 1.65, "bond_order": 0.74, "charge": -0.92, "hydrogen_bonds_accepted": 0, "angle_from_the_leaving_atom": 111}], "highest_filled_eV": -11.13, "lowest_empty_eV": 0.699}, "etchant_with_its_waters": {"molecules": "H₃O⁺ + 3 H₂O", "highest_filled_eV": -12.24, "imaginary_modes_counted_as_real_per_cm": ["30i"]}}, "mechanism": "associative: the centre takes a new group, and the bond breaks afterwards", "lowest_path_found": [{"point": "the reactants' complex", "molecules": "SiCH₆O₃ + H₃O⁺ + 3 H₂O", "free_energy_at_25_C_kJ_per_mol": {"ωB97M-V": 25.3, "PBE0-D3(BJ)": 16.8, "r²SCAN-D4": 17.2, "LC-ωPBE-D3(BJ)": 25.9, "CCSD(T)": 26.5, "ωB97M-V in C-PCM": 18.7}, "energy_without_thermal_terms_by_ωB97M-V_kJ_per_mol": -39.5, "centre": "Si2", "centre's_charge": 1.87, "centre's_neighbours": [{"atoms": "Si2–O5", "group": "OH, which leaves", "length_ang": 1.651, "bond_order": 0.73, "charge": -0.88, "hydrogen_bonds_accepted": 1}, {"atoms": "Si2–C1", "group": "CH₃", "length_ang": 1.838, "bond_order": 0.81, "charge": -0.95, "angle_from_the_leaving_atom": 113}, {"atoms": "Si2–O3", "group": "OH", "length_ang": 1.652, "bond_order": 0.73, "charge": -0.88, "hydrogen_bonds_accepted": 1, "angle_from_the_leaving_atom": 106}, {"atoms": "Si2–O4", "group": "OH", "length_ang": 1.652, "bond_order": 0.73, "charge": -0.88, "hydrogen_bonds_accepted": 1, "angle_from_the_leaving_atom": 106}], "imaginary_modes_counted_as_real_per_cm": ["3i"]}, {"point": "saddle 1", "what": "Between the two ends of its descents, Si2–O8 forms and H15 moves from O7 to O5.", "unstable_mode_per_cm": "277i", "that_mode_mostly_changes": ["O7–H15", "O5–H15"], "free_energy_at_25_C_kJ_per_mol": {"ωB97M-V": 71.7, "PBE0-D3(BJ)": 72.4, "r²SCAN-D4": 68.0, "LC-ωPBE-D3(BJ)": 74.7, "CCSD(T)": 78.0, "ωB97M-V in C-PCM": 70.0}, "energy_without_thermal_terms_by_ωB97M-V_kJ_per_mol": 11.0, "note": "By ωB97M-V, with the thermal terms, it lies under a neighbouring minimum, and so is no barrier from that side.", "centre": "Si2", "centre's_charge": 1.81, "centre's_neighbours": [{"atoms": "Si2–O5", "group": "OH₂, which leaves", "length_ang": 1.773, "bond_order": 0.52, "charge": -0.74, "hydrogen_bonds_accepted": 0}, {"atoms": "Si2–C1", "group": "CH₃", "length_ang": 1.848, "bond_order": 0.82, "charge": -0.93, "angle_from_the_leaving_atom": 101}, {"atoms": "Si2–O3", "group": "OH", "length_ang": 1.646, "bond_order": 0.77, "charge": -0.9, "hydrogen_bonds_accepted": 0, "angle_from_the_leaving_atom": 91}, {"atoms": "Si2–O4", "group": "OH", "length_ang": 1.661, "bond_order": 0.72, "charge": -0.88, "hydrogen_bonds_accepted": 1, "angle_from_the_leaving_atom": 95}, {"atoms": "Si2–O8", "group": "OH₂", "length_ang": 2.273, "bond_order": 0.22, "charge": -0.74, "hydrogen_bonds_accepted": 0, "angle_from_the_leaving_atom": 175}], "other_changing_bonds": [{"atoms": "O5–H15", "length_ang": 1.142, "bond_order": 0.48}, {"atoms": "O7–H15", "length_ang": 1.286, "bond_order": 0.35}]}, {"point": "intermediate 1", "what": "an adduct", "molecules": "SiCH₉O₄⁺ + 3 H₂O", "free_energy_at_25_C_kJ_per_mol": {"ωB97M-V": 76.5, "PBE0-D3(BJ)": 80.5, "r²SCAN-D4": 75.1, "LC-ωPBE-D3(BJ)": 82.4, "CCSD(T)": 81.3, "ωB97M-V in C-PCM": 74.5}, "energy_without_thermal_terms_by_ωB97M-V_kJ_per_mol": -2.0, "centre": "Si2", "centre's_charge": 1.79, "centre's_neighbours": [{"atoms": "Si2–O5", "group": "OH₂, which leaves", "length_ang": 1.874, "bond_order": 0.42, "charge": -0.7, "hydrogen_bonds_accepted": 0}, {"atoms": "Si2–C1", "group": "CH₃", "length_ang": 1.848, "bond_order": 0.82, "charge": -0.93, "angle_from_the_leaving_atom": 97}, {"atoms": "Si2–O3", "group": "OH", "length_ang": 1.669, "bond_order": 0.71, "charge": -0.88, "hydrogen_bonds_accepted": 1, "angle_from_the_leaving_atom": 89}, {"atoms": "Si2–O4", "group": "OH", "length_ang": 1.654, "bond_order": 0.76, "charge": -0.9, "hydrogen_bonds_accepted": 0, "angle_from_the_leaving_atom": 86}, {"atoms": "Si2–O9", "group": "OH₂", "length_ang": 1.988, "bond_order": 0.36, "charge": -0.7, "hydrogen_bonds_accepted": 0, "angle_from_the_leaving_atom": 172}]}, {"point": "saddle 2", "what": "Between the two ends of its descents, Si2–O5 breaks and H20 moves from O7 to O6.", "unstable_mode_per_cm": "306i", "that_mode_mostly_changes": ["O6–H20", "O7–H20"], "free_energy_at_25_C_kJ_per_mol": {"ωB97M-V": 68.8, "PBE0-D3(BJ)": 69.3, "r²SCAN-D4": 65.6, "LC-ωPBE-D3(BJ)": 71.8, "CCSD(T)": 74.2, "ωB97M-V in C-PCM": 67.1}, "energy_without_thermal_terms_by_ωB97M-V_kJ_per_mol": 11.0, "note": "By ωB97M-V, with the thermal terms, it lies under a neighbouring minimum, and so is no barrier from that side.", "centre": "Si2", "centre's_charge": 1.82, "centre's_neighbours": [{"atoms": "Si2–O5", "group": "OH₂, which leaves", "length_ang": 2.28, "bond_order": 0.22, "charge": -0.74, "hydrogen_bonds_accepted": 0}, {"atoms": "Si2–C1", "group": "CH₃", "length_ang": 1.847, "bond_order": 0.81, "charge": -0.93, "angle_from_the_leaving_atom": 86}, {"atoms": "Si2–O3", "group": "OH", "length_ang": 1.661, "bond_order": 0.72, "charge": -0.88, "hydrogen_bonds_accepted": 1, "angle_from_the_leaving_atom": 86}, {"atoms": "Si2–O4", "group": "OH", "length_ang": 1.646, "bond_order": 0.77, "charge": -0.9, "hydrogen_bonds_accepted": 0, "angle_from_the_leaving_atom": 82}, {"atoms": "Si2–O7", "group": "OH₂", "length_ang": 1.77, "bond_order": 0.52, "charge": -0.74, "hydrogen_bonds_accepted": 0, "angle_from_the_leaving_atom": 175}], "other_changing_bonds": [{"atoms": "O6–H20", "length_ang": 1.28, "bond_order": 0.35}, {"atoms": "O7–H20", "length_ang": 1.144, "bond_order": 0.48}]}, {"point": "the products' complex", "molecules": "SiCH₆O₃ + H₃O⁺ + 3 H₂O", "energy_without_thermal_terms_by_ωB97M-V_kJ_per_mol": -40.4, "centre": "Si2", "centre's_charge": 1.86, "centre's_neighbours": [{"atoms": "Si2–O5", "group": "OH₂, which leaves", "length_ang": 3.908, "bond_order": 0, "charge": -0.74, "hydrogen_bonds_accepted": 1}, {"atoms": "Si2–C1", "group": "CH₃", "length_ang": 1.84, "bond_order": 0.81, "charge": -0.94}, {"atoms": "Si2–O3", "group": "OH", "length_ang": 1.659, "bond_order": 0.7, "charge": -0.88, "hydrogen_bonds_accepted": 1}, {"atoms": "Si2–O4", "group": "OH", "length_ang": 1.63, "bond_order": 0.8, "charge": -0.92, "hydrogen_bonds_accepted": 0}, {"atoms": "Si2–O9", "group": "OH", "length_ang": 1.663, "bond_order": 0.71, "charge": -0.88, "hydrogen_bonds_accepted": 1}]}], "barrier": {"range_over_the_methods_kJ_per_mol": 7.9, "that_range_as_percent_of_ωB97M-V's_barrier": 10, "by_ωB97M-V_it_runs": "from the separate reactants to intermediate 1", "its_parts_by_ωB97M-V_kJ_per_mol": {"energy_in_a_vacuum": -54.5, "the_continuum": 52.5, "thermal_enthalpy": -4.7, "minus_T_times_entropy": 62.6}, "the_same_rise_by_the_structures'_B3LYP-D4_kJ_per_mol": 88.4}, "rates": [{"celsius": 25, "barrier_by_ωB97M-V_kJ_per_mol": 76.5, "log10_of_the_rate_per_second_with_1_mol_per_L_of_etchant": {"ωB97M-V": -0.6, "PBE0-D3(BJ)": -1.3, "r²SCAN-D4": -0.4, "LC-ωPBE-D3(BJ)": -1.6, "CCSD(T)": -1.4, "ωB97M-V in C-PCM": -0.3}, "log10_of_the_dilute_rate_constant_from_the_separate_reactants_by_ωB97M-V_L_per_mol_s": -0.6}, {"celsius": 80, "barrier_by_ωB97M-V_kJ_per_mol": 87.7, "log10_of_the_rate_per_second_with_1_mol_per_L_of_etchant": {"ωB97M-V": -0.1, "PBE0-D3(BJ)": -0.7, "r²SCAN-D4": 0.1, "LC-ωPBE-D3(BJ)": -1.0, "CCSD(T)": -0.8, "ωB97M-V in C-PCM": 0.2}}, {"celsius": 160, "barrier_by_ωB97M-V_kJ_per_mol": 103.7, "log10_of_the_rate_per_second_with_1_mol_per_L_of_etchant": {"ωB97M-V": 0.5, "PBE0-D3(BJ)": 0.0, "r²SCAN-D4": 0.6, "LC-ωPBE-D3(BJ)": -0.3, "CCSD(T)": -0.1, "ωB97M-V in C-PCM": 0.7}}], "starts_in_the_search": 8408, "series": ["Si–OH, with OH or CH₃ on the centre, in which what changes is the number of CH₃ groups on the centre", "Si(CH₃)(OH)₂–OH with each etchant"], "structures_ang": {"the separate cluster": ["C -1.303 -0.130 0.599", "Si 0.368 -0.042 -0.171", "O 1.531 -0.867 0.659", "O 0.465 -0.794 -1.636", "O 0.737 1.563 -0.290", "H -1.301 0.343 1.595", "H -1.620 -1.178 0.714", "H -2.048 0.391 -0.025", "H 1.711 -0.606 1.575", "H -0.128 -0.497 -2.342", "H 1.587 1.818 -0.679"], "the reactants' complex": ["C -1.550 -2.423 -1.742", "Si -0.699 -1.100 -0.790", "O 0.923 -1.362 -0.626", "O -0.842 0.390 -1.489", "O -1.283 -0.933 0.745", "O 2.550 -0.206 1.265", "O 0.765 2.564 -0.994", "O -0.995 1.280 2.349", "O 1.289 2.018 1.454", "H -1.085 -2.545 -2.734", "H -2.614 -2.174 -1.886", "H -1.487 -3.385 -1.209", "H 1.447 -1.593 -1.409", "H -1.713 0.692 -1.791", "H -1.413 -1.723 1.293", "H -1.188 0.497 1.779", "H 2.544 -0.732 2.080", "H 1.987 -0.703 0.623", "H 1.542 2.544 -1.575", "H 0.214 1.788 -1.258", "H -1.708 1.915 2.172", "H 0.366 1.777 1.840", "H 1.125 2.277 0.472", "H 1.823 1.138 1.430"], "saddle 1": ["C 2.628 -0.275 -0.866", "Si 0.872 -0.282 -0.293", "O -0.350 -0.835 -1.248", "O 0.435 0.713 0.962", "O 0.842 -1.772 0.668", "O -1.948 0.041 2.258", "O -1.219 -2.447 1.757", "O 0.703 1.651 -1.476", "O -1.856 2.488 -1.479", "H 3.207 -1.082 -0.391", "H 2.671 -0.421 -1.957", "H 3.110 0.686 -0.634", "H -0.703 -0.231 -1.916", "H 0.493 1.666 0.797", "H -0.126 -2.125 1.160", "H -1.115 0.406 1.882", "H 1.577 -1.923 1.286", "H -1.939 0.289 3.196", "H -1.831 -2.871 1.132", "H -1.628 -1.563 2.009", "H 1.062 1.638 -2.377", "H -0.229 1.995 -1.549", "H -2.380 2.155 -2.225", "H -2.277 2.100 -0.695"], "intermediate 1": ["C -1.272 -2.098 1.501", "Si -0.381 -0.829 0.496", "O 0.047 0.623 1.200", "O -0.035 -1.067 -1.104", "O 1.351 -1.467 0.816", "O 3.083 -0.126 -0.518", "O 1.313 2.034 -0.843", "O -1.432 1.972 -1.644", "O -2.093 0.055 0.005", "H -1.874 -1.606 2.281", "H -0.583 -2.806 1.983", "H -1.962 -2.670 0.859", "H -0.684 1.214 1.439", "H -0.684 -0.773 -1.757", "H 2.088 -0.972 0.287", "H 3.332 -0.568 -1.346", "H 1.638 -1.513 1.744", "H 2.590 0.684 -0.788", "H 1.692 2.909 -0.668", "H 0.964 1.718 0.020", "H -0.475 2.126 -1.475", "H -1.861 2.830 -1.498", "H -2.811 -0.497 -0.348", "H -1.952 0.828 -0.640"], "saddle 2": ["C -0.866 1.919 -0.073", "Si 0.421 0.633 0.244", "O 0.056 -0.931 -0.177", "O 2.008 1.003 0.473", "O 0.989 0.904 -1.948", "O -1.953 -0.437 2.848", "O 0.143 0.411 1.977", "O 2.866 -0.849 -2.741", "O -2.225 -2.158 0.874", "H -1.277 1.861 -1.090", "H -0.436 2.923 0.069", "H -1.694 1.802 0.644", "H 0.134 -1.158 -1.116", "H 2.532 1.248 -0.302", "H -2.652 0.238 2.820", "H -2.196 -1.135 2.165", "H 1.656 0.259 -2.313", "H 0.870 0.038 2.504", "H 0.256 0.926 -2.582", "H -0.854 0.044 2.404", "H 3.075 -0.854 -3.689", "H 2.602 -1.762 -2.544", "H -1.398 -1.844 0.441", "H -2.056 -3.083 1.115"], "the products' complex": ["C -2.251 0.200 -2.577", "Si -1.053 0.138 -1.182", "O -1.568 1.000 0.139", "O -0.862 -1.405 -0.691", "O -0.806 0.479 2.703", "O 2.115 1.720 0.369", "O 1.608 -0.064 2.112", "O 1.376 -2.253 0.677", "O 0.402 0.839 -1.576", "H -2.483 1.243 -2.844", "H -3.191 -0.305 -2.304", "H -1.837 -0.300 -3.467", "H -1.180 0.652 1.804", "H -0.065 -1.693 -0.189", "H -1.298 -0.281 3.051", "H 1.863 0.666 1.422", "H -1.778 1.941 0.030", "H 3.030 1.706 0.046", "H 1.577 -0.934 1.603", "H 0.634 0.136 2.404", "H 1.246 -3.074 1.180", "H 2.127 -2.430 0.085", "H 0.842 0.571 -2.398", "H 1.554 1.447 -0.398"]}, "run_times": ["search by a learned potential (OrbMol-v2) plus a model of solvation (24 atoms): 617 s on 32 vCPUs (Intel Xeon).", "convergence of saddles, with the descents to their ends, by B3LYP-D4 in C-PCM water, in PySCF, 4 runs (24 atoms): 424 to 1,375 s each on 8 vCPUs (AMD EPYC, Intel Xeon).", "relaxation of the lowest candidates by B3LYP-D4 in C-PCM water, in PySCF, 3 runs (24 atoms): 275 to 312 s each on 8 vCPUs (AMD EPYC, Intel Xeon).", "vibrations by B3LYP-D4 in C-PCM water, in PySCF, 5 runs (24 atoms): 311 to 972 s each on 16 vCPUs (AMD EPYC, Intel Xeon).", "def2-TZVPD single points in PySCF, in four functionals in SMD water, and in ωB97M-V also in C-PCM and a vacuum, 10 runs (3 to 24 atoms): 18 to 769 s each on 4 vCPUs (AMD EPYC, Intel Xeon).", "search by a learned potential (OrbMol-v2) plus a model of solvation, 2 runs (11 to 13 atoms): 84 to 310 s each on 16 vCPUs (AMD EPYC).", "relaxation of the lowest candidates by B3LYP-D4 in C-PCM water, in PySCF, 3 runs (3 to 13 atoms): 17 to 107 s each on 4 vCPUs (AMD EPYC).", "vibrations by B3LYP-D4 in C-PCM water, in PySCF, 3 runs (3 to 13 atoms): 7 to 157 s each on 4 vCPUs (AMD EPYC, Intel Xeon).", "search by a learned potential (OrbMol-v2) plus a model of solvation (3 atoms): 10 s on 4 vCPUs (AMD EPYC)."]}